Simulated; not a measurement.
{"formula": "AcAsO3", "space_group": "P2_1/m", "property": "Bader charges", "method": {"name": "r²SCAN, with Bader's analysis of the density", "program": "our DFT code", "known_error": "In our tests on over 100 crystals, our DFT code's and VASP's mean charges of an element differed by 0.01 e in the median, and by about 0.3 e at most, in perchlorates, where our DFT code's match a calculation with all the electrons."}, "notes": ["A Bader charge is not an oxidation state: in a salt it's usually smaller, and in an alloy it also counts how the atoms share the space.", "Our own script averages the atoms' charges, and gives any maximum of the density on a bond between two like atoms of a non-metal or metalloid to those atoms.", "The values leave out spin–orbit coupling.", "The remaining notes are on the crystal's structure and ground state.", "The gap in r²SCAN is typically 20 to 30% too narrow, by our tests."], "structure": {"cell": {"a": 4.56, "b": 5.417, "c": 6.462, "beta": 106.22}, "sites": [["Ac", "2e", 0.1617, 0.25, 0.2929], ["As", "2e", 0.425, 0.25, 0.8484], ["O", "2e", 0.8212, 0.25, 0.8759], ["O", "4f", 0.3111, 0.0061, 0.6608]], "relaxed_in": "r²SCAN", "starting_structure": "a guess, made by putting other elements into another crystal's structure, and relaxing or resizing it with learned potentials"}, "values": {"mean_charges_e": {"Ac": 2.36, "As": 1.68, "O": -1.35}, "mean_basin_volumes_Å3": {"Ac": 21.1, "As": 13.4, "O": 14.0}}, "ground_state": {"method": "r²SCAN", "program": "our DFT code", "energy_above_hull_meV_per_atom": 0, "magnetic_order": "none"}, "run_times": {"this_property": ["Our DFT code, r²SCAN single point with Bader charges (10 atoms, 240 k-points): 42 s on 4 vCPUs (Intel Xeon)."]}}